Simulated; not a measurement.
{"formula": "La5InSn2", "space_group": "I4/mcm", "property": "Bader charges", "method": {"name": "r²SCAN, with Bader's analysis of the density", "program": "our DFT code", "known_error": "In our tests on over 100 crystals, our DFT code's and VASP's mean charges of an element differed by 0.01 e in the median, and by about 0.3 e at most, in perchlorates, where our DFT code's match a calculation with all the electrons."}, "notes": ["Sites are numbered by element in the order of the structure's list, and are given only where an element's atoms differ by 0.05 e or more.", "A Bader charge is not an oxidation state: in a salt it's usually smaller, and in an alloy it also counts how the atoms share the space.", "Our own script averages the atoms' charges, and gives any maximum of the density on a bond between two like atoms of a non-metal or metalloid to those atoms.", "Electrons between the atoms, as in an electride, count as an atom's unless the density has a maximum there.", "The values leave out spin–orbit coupling.", "The remaining notes are on the crystal's structure and ground state.", "r²SCAN can give a metal moments that are too large, or that the real one lacks, and can choose the wrong order."], "caution": "The crystal's structure or ground state is in some doubt; see the notes after the results.", "structure": {"cell": {"a": 12.853, "c": 6.41}, "sites": [["La", "4b", 0, 0.5, 0.25], ["La", "16k", 0.0864, 0.2191, 0], ["In", "4a", 0, 0, 0.25], ["Sn", "8h", 0.1598, 0.6598, 0]], "relaxed_in": "r²SCAN", "starting_structure": "a guess, made by putting other elements into another crystal's structure, and relaxing or resizing it with learned potentials"}, "values": {"mean_charges_e": {"La": 1.08, "In": -1.52, "Sn": -1.93}, "charges_of_unlike_sites_e": {"La1": 0.79, "La2": 1.15}, "mean_basin_volumes_Å3": {"La": 28.1, "In": 37.1, "Sn": 43.5}}, "ground_state": {"method": "r²SCAN", "program": "our DFT code", "energy_above_hull_meV_per_atom": 0, "magnetic_order": "ferromagnetic", "kind_of_order_is_decided_in_this_method": false}, "notes_on_the_results": {"notes": ["The remaining notes are on the crystal's structure and ground state.", "Learned potentials relaxed some other structures of this formula and put them higher, and DFT didn't calculate them, so one may still be lower.", "The magnetic order is undecided, since the lowest states are too close to rank with confidence."]}, "run_times": {"this_property": ["Our DFT code, r²SCAN single point with Bader charges, 2 runs (16 atoms, 160 k-points, spin-polarised): 77 s to 2.1 min each on 16 vCPUs (AMD EPYC)."]}}